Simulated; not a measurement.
{"formula": "InCmBr6", "space_group": "C2", "property": "magnetic ordering temperature, exchange couplings and magnons", "method": {"name": "r²SCAN+rVV10 fit to collinear orders' energies, with a classical Monte Carlo", "program": "The DFT code and UppASD 6.0.2", "known_error": "Our tests had too few crystals with such spins to give its error."}, "notes": ["These values belong to the calculated collinear order, which may well not be the real one, and another order would have others.", "The couplings are from the energies of collinear orders, with the relaxed crystal held. 16 runs were made, in cells of up to 32 atoms. The k-meshes have 12 to 24 points.", "The Curie–Weiss temperature is much rougher than an ordering temperature, and can have the wrong sign where couplings compete.", "With the same couplings, quantum spins S would have mean-field and Curie–Weiss temperatures (S + 1)/S times as large as these classical ones.", "The remaining notes are on the crystal's structure and ground state.", "Nearly all the compounds of Cm from which the hull is built are copies of like elements' compounds, so a missing competing phase is likelier than usual.", "The gap of a halide in r²SCAN+rVV10 is typically 25 to 35% too narrow, by our tests.", "With spin–orbit coupling a gap in r²SCAN+rVV10 is usually too narrow, so it needn't be nearer the real one than the gap without.", "r²SCAN+rVV10 can choose the wrong magnetic order, or give one to a crystal that really has none."], "caution": "Some of these results are doubtful; see the notes after them.", "values": {"curie_temperature_K": null}, "structure": {"cell": {"a": 6.972, "b": 12.083, "c": 6.739, "beta": 109.98}, "sites": [["In", "2a", 0, 0, 0], ["Cm", "2a", 0, 0.668, 0], ["Br", "4c", 0.2359, 0.843, 0.2541], ["Br", "4c", 0.2334, 0.0004, 0.755], ["Br", "4c", 0.2596, 0.6568, 0.7498]], "relaxed_in": "r²SCAN+rVV10", "starting_structure": "a guess, made by putting other elements into another crystal's structure, with its cell estimated from like compounds, by learned potentials and a fit to DFT's volumes"}, "ground_state": {"method": "r²SCAN+rVV10", "program": "dft", "energy_above_hull_meV_per_atom": 41, "magnetic_order": "ferromagnetic", "kind_of_order_is_decided_in_this_method": false}, "notes_on_the_results": {"notes": ["Because of the f moments of Cm, none of the figures below is given as a value.", "They are fitted to E = −Σ J e·e over pairs of unit vectors, so a positive J favours parallel spins. There are 5 couplings, out to 8.8 Å, which take in those of longer bonds. Of the couplings, 1 is too small to tell from none, and taken as none. The fit misses the energies by 0.01 meV per spin, where those energies span 0.11 meV per spin. The spins are Cm 7.0 μB, by the orders' net moments. Spin–orbit coupling is left out, and the functional describes the f moments of Cm badly, so what follows may be far from the truth. One of the orders lies 0.10 meV per spin below the calculated order.", "The chief couplings in meV, each with the first atom's number of such neighbours: Cm–Cm −0.01 (2 at 6.74 Å), −0.02 (6 at 6.97 Å), −0.01 (2 at 7.87 Å).", "All of one atom's couplings add up to: Cm −0.14 meV.", "Cooled in UppASD, the model ends in a spiral with a period of about 8.8 Å, 0.11 meV per spin below this order. In that state the Cm–Cm pairs at 6.74 Å that are parallel in this order have a mean cosine of −0.94, and the Cm–Cm pairs at 6.97 Å that are parallel in this order have a mean cosine of −0.38.", "In a classical Monte Carlo (UppASD) the cooled state orders at 0.18 K, against 0.31 K in mean field. That state isn't the collinear order that was calculated. The Curie–Weiss temperature is −0.55 K for these classical spins.", "The remaining notes are on the crystal's structure and ground state.", "The magnetic order is undecided, since the lowest states are too close to rank with confidence.", "The gap depends on the order: in r²SCAN+rVV10 and on the same k-points, another state, with opposed spins and no net moment, has a gap that is 0.11 eV wider."]}, "run_times": {"this_property": ["r²SCAN+rVV10 single point, 14 runs (spin-polarised): from 41 s (16 atoms, 24 k-points) to 2.8 min (32 atoms, 12 k-points) on 16 vCPUs (Intel Xeon), summing to 21 min.", "r²SCAN+rVV10 single point, 2 runs (16 atoms, 18 k-points, spin-polarised): 1.9 to 2.9 min each on 4 vCPUs (Intel Xeon).", "UppASD, classical Heisenberg Monte Carlo temperature scan with the model's ground state (1 spin and 5 couplings per cell, supercells of some thousands of spins): 63 s on 16 vCPUs (AMD EPYC).", "Together these used 6.2 vCPU-hours."]}}